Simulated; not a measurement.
{"material": "Pnma YFeO₃(100) on Pbcn Rh₂O₃(001)", "family": "junctions of semiconductors and insulators", "design": {"substrate": "Rh2O3", "film": "YFeO3", "fit": 1}, "method": "One abrupt interface between two stoichiometric slabs in vacuum, at 0 K, with the film strained to the substrate. Indices are on the axes of each space group's standard setting. Each crystal was relaxed beforehand in r²SCAN+rVV10 in VASP. The learned potential PET-MAD ranked its faces and endings, and with D3 chose the arrangement, and but for magnetic metals and some other magnets set the film's thinning and inner displacements and each slab's far face, which DFT holds as they are. r²SCAN+rVV10 in our DFT code (PAW, 480 eV, dipole correction) relaxed up to 6 Å on each side of the interface, and the same atoms of each slab alone, for up to three pairs of endings. The values are those of the pair with the highest work of separation less the cost of its two cuts, which is the potential's less what the bare slabs gain in DFT. Band edges are those of the unstrained bulk crystals in HSE06, plus any spin–orbit shift from r²SCAN in VASP, lined up by the atoms' potentials in each slab's middle, and followed to the interface along any field there.", "check_against_measurements": {"summary": "The valence offsets were compared with published measurements on 103 pairs, whatever face was measured, and the conduction offsets on 40, many of them derived from measured gaps. They were 0.91 and 0.93 eV off (root mean square). Half of the valence offsets were within 0.38 eV, but 19 missed by over 1 eV, and the worst by 3.9 eV. Sorted afterwards, those with a face that is said to be made neutral by a partly filled plane, or with a warning of a field, did no better than predicting no change, and those with a gap of over 6 eV were about 1.2 eV off. The work and the dipole are unchecked. About a fifth of the library was added after this comparison: most of its magnets, ordered alloys and semimetals, every crystal of over 24 atoms, and those with Pr, Nd or a noble gas.", "properties": {"valence offset": {"bar": "missed, with a mean error in a change of 0.92 eV, against a bar of 0.35 and 1.76 for predicting no change", "least_change_taken_as_resolved": "0.95 eV"}, "conduction offset": {"bar": "missed, with a mean error in a change of 0.70 eV, against a bar of 0.35 and 1.42 for predicting no change", "least_change_taken_as_resolved": "0.95 eV"}}}, "warnings": ["HSE06 can miss a magnet's gap by over 1 eV. It makes those of iron(III)'s and chromium(III)'s oxides too wide, and those of manganese(II)'s compounds too narrow.", "Nothing tests how far the two crystals would react in time, or whether this interface could be grown. Other faces, endings or oxygen contents can give very different values."], "caution": "Some of these results are doubtful; see the notes after them.", "substrate": {"formula": "Rh2O3", "space_group": "Pbcn", "lattice_lengths_A": [7.244, 5.177, 5.38], "face": "(001)", "cells_in_the_ending": 1, "outer_planes_before_relaxing": "O, O₂ at 0.7 Å, Rh₂ at 1.2 Å, Rh₂ at 1.5 Å (the cut goes through a plane of O₂, and leaves it partly filled, with O)", "on_the_relaxed_bare_face": "each element's outermost atom lies at a depth of 0.0 Å for O and 1.0 Å for Rh", "hse06_gap_eV": 2.56, "r2scan_rvv10_gap_without_spin_orbit_coupling_eV": 0.99, "spin_orbit_coupling_included": true, "bare_ionisation_energy_eV": 7.44, "bare_electron_affinity_eV": 4.88}, "film": {"formula": "YFeO3", "space_group": "Pnma", "lattice_lengths_A": [5.588, 7.568, 5.253], "face": "(100)", "cells_in_the_ending": 1, "outer_planes_before_relaxing": "O₂, YO at 0.8 Å, Fe₂O at 1.2 Å, Y at 1.5 Å", "on_the_relaxed_bare_face": "each element's outermost atom lies at a depth of 0.0 Å for O, 0.6 Å for Y and 0.9 Å for Fe", "space_group_note": "The group is that without the spins. The cell was relaxed in a magnetic order of lower symmetry.", "note": "The lattice lengths are the unstrained crystal's, and the bare levels the strained film's.", "hse06_gap_eV": 3.63, "r2scan_rvv10_gap_without_spin_orbit_coupling_eV": 1.64, "spin_orbit_coupling_included": false, "bare_ionisation_energy_eV": 6.88, "bare_electron_affinity_eV": 3.25}, "fit": "1 cell of YFeO₃(100) on 1 of Rh₂O₃(001), with [001] along [010], in 37.5 Å² and 170 atoms; the film is strained by −1.5% and −4.3% in the plane and +2.9% along its normal", "values": {"valence_offset_eV": -0.75, "conduction_offset_eV": 0.31, "work_of_separation_J_per_m2": 3.17, "shortest_distance_across_A": 1.95, "interface_dipole_eV": -1.32, "alignment": "straddling (type I), with the lower conduction edge in Rh₂O₃ and the higher valence edge in Rh₂O₃"}, "standard_errors": {}, "definitions": {"valence_offset_eV": "The film's valence edge less the substrate's.", "conduction_offset_eV": "The film's conduction edge less the substrate's.", "work_of_separation_J_per_m2": "The energy to part the interface into two relaxed slabs, with the film still strained.", "shortest_distance_across_A": "The shortest distance between an atom of the substrate and one of the film.", "interface_dipole_eV": "How far joining raises the film's levels against the substrate's, from where a common vacuum level puts them."}, "search": ["the learned potential PET-MAD, with D3's dispersion, relaxed 32 placings, and has a work of separation of 3.24 J/m² for this one", "Rh₂O₃ ends, before relaxing and in one cell of its face, in O, O₂ at 0.7 Å, Rh₂ at 1.2 Å, Rh₂ at 1.5 Å (the cut goes through a plane of O₂, and leaves it partly filled, with O)", "YFeO₃ ends, before relaxing and in one cell of its face, in O₂, YO at 0.8 Å, Fe₂O at 1.2 Å, Y at 1.5 Å", "the potential has no spin, and was given Ga in place of Fe"], "other_endings": [], "bonding": "shortest distance across 1.95 Å (Fe–O, the film's atom first); contacts within 1.17 times their covalent radii and 0.7 Å of both atoms' shortest: Fe–O 5.3 per nm² at 1.95–2.30 Å, O–Rh 10.7 per nm² at 2.02–2.37 Å, Y–O 8.0 per nm² at 2.22–2.81 Å", "magnetism": ["bulk YFeO₃ is antiferromagnetic, with 4.0 µB on Fe, which came lowest from 4 collinear starts in VASP's r²SCAN before it was relaxed, by 82 meV for each magnetic atom; longer and non-collinear orders weren't tried, and the real crystal's may differ", "in our DFT code's spheres, which differ from VASP's, its magnetic atoms nearest the interface have 3.7 µB on Fe, against 3.6 µB on Fe at the bare face; inside the slab they have 3.7 µB on Fe", "YFeO₃'s cells are counted as magnetic ones, and its slab's moments needn't cancel", "YFeO₃'s edges leave out spin–orbit coupling", "with spins started as in the bulk, the joined cell has 0.0 µB, and its parts 0.0"], "moments_of_the_structures_atoms_bohr_magnetons": [-0.28, 0.01, 0.02, -0.0, -0.15, 0.39, -0.19, -0.01, 0.01, 0.0, 0.01, 0.07, -0.01, -0.0, 0.0, 0.01, 0.03, -0.0, 0.0, 0.01, -0.0, -0.0, -0.0, -0.0, 0.0, 0.0, -0.0, 0.0, -0.0, -0.0, -0.0, 0.0, 0.0, -0.0, -0.0, 0.0, 0.0, -0.0, 0.0, 0.0, 0.0, 0.0, -0.0, 0.0, -0.0, -0.0, 0.0, -0.0, -0.0, 0.0, -0.0, -0.0, -0.0, -0.0, -0.0, 0.0, 0.0, 0.0, -0.0, -0.0, -0.0, 0.0, 0.0, 0.0, -0.0, -0.0, -0.0, -0.0, 0.0, 0.0, -0.0, -0.0, -0.0, -0.01, 0.0, -0.0, -0.0, 0.01, -0.0, 0.0, -0.01, -0.01, -0.0, 0.03, -0.01, 0.01, -0.05, 0.0, 0.05, -0.1, 0.18, -0.18, 0.0, 0.0, -3.56, 3.56, -0.0, 0.0, -0.02, 0.02, 0.05, -0.05, -0.0, -0.0, 3.67, -3.66, 0.0, -0.0, -0.01, 0.01, 0.02, -0.02, -0.0, 0.0, -3.69, 3.69, -0.0, 0.0, 0.02, -0.02, -0.02, 0.02, 0.0, 0.0, 3.69, -3.69, 0.0, -0.0, -0.02, 0.02, 0.02, -0.02, -0.0, -0.0, -3.69, 3.69, -0.0, 0.0, 0.02, -0.02, -0.02, 0.02, 0.0, 0.0, 3.69, -3.7, 0.0, -0.0, -0.02, 0.01, 0.01, -0.03, 0.0, -0.01, -3.68, 3.7, -0.01, -0.0, 0.04, 0.03, 0.02, 0.02, -0.0, 0.03, 3.67, -3.69, 0.01, -0.0, -0.13, 0.11], "structure": {"cell_A": [[5.177, 0.0, 0.0], [0.0, 7.244, 0.0], [0.0, 0.0, 60.48]], "symbols": "O O O Rh Rh Rh Rh O O O O O O Rh Rh Rh Rh O O O O O O Rh Rh Rh Rh O O O O O O Rh Rh Rh Rh O O O O O O Rh Rh Rh Rh O O O O O O Rh Rh Rh Rh O O O O O O Rh Rh Rh Rh O O O O O O Rh Rh Rh Rh O O O O O O Rh Rh Rh Rh O O O O O Y O Fe Fe O Y O O O O Y O Fe Fe O Y O O O O Y O Fe Fe O Y O O O O Y O Fe Fe O Y O O O O Y O Fe Fe O Y O O O O Y O Fe Fe O Y O O O O Y O Fe Fe O Y O O O O Y O Fe Fe O Y O O", "substrate_atoms": 90, "positions_from_the_learned_potential_A": [[0.3, 3.9, 7.06], [3.09, 2.56, 7.68], [0.53, 1.12, 7.72], [1.34, 6.56, 8.19], [3.89, 4.37, 8.08], [3.86, 0.84, 8.36], [1.27, 2.89, 8.35], [2.03, 4.76, 8.89], [4.58, 6.18, 8.79], [2.36, 0.09, 9.58], [4.89, 3.62, 9.6], [4.63, 1.1, 10.36], [2.03, 2.53, 10.34], [1.29, 4.39, 10.76], [3.89, 6.49, 10.75], [3.87, 2.85, 11.1], [1.29, 0.79, 11.1], [0.55, 6.15, 11.53], [3.14, 4.72, 11.53], [2.85, 7.24, 12.28], [0.25, 3.62, 12.28], [3.14, 2.53, 13.01], [0.55, 1.1, 13.01], [1.29, 6.47, 13.46], [3.88, 4.4, 13.46], [3.88, 0.77, 13.79], [1.3, 2.85, 13.79], [2.04, 4.72, 14.23], [4.63, 6.15, 14.23], [2.33, 0.0, 14.97], [4.92, 3.62, 14.97], [4.63, 1.1, 15.7], [2.04, 2.53, 15.7], [1.3, 4.4, 16.15], [3.88, 6.47, 16.15], [3.88, 2.85, 16.48], [1.29, 0.77, 16.48], [0.55, 6.15, 16.92], [3.14, 4.72, 16.92], [2.85, 0.0, 17.66], [0.26, 3.62, 17.66], [3.14, 2.53, 18.39], [0.55, 1.1, 18.39], [1.29, 6.47, 18.84], [3.88, 4.4, 18.84], [3.88, 0.77, 19.17], [1.3, 2.85, 19.17], [2.04, 4.72, 19.61], [4.63, 6.15, 19.61], [2.33, 0.0, 20.35], [4.92, 3.62, 20.35], [4.63, 1.1, 21.08], [2.04, 2.53, 21.08], [1.3, 4.4, 21.53], [3.88, 6.47, 21.53], [3.88, 2.85, 21.86], [1.29, 0.77, 21.86], [0.55, 6.15, 22.3], [3.14, 4.72, 22.3], [2.85, 0.0, 23.04], [0.26, 3.62, 23.04], [3.14, 2.53, 23.77], [0.55, 1.1, 23.77], [1.29, 6.47, 24.22], [3.88, 4.4, 24.22], [3.88, 0.77, 24.55], [1.3, 2.85, 24.55], [2.04, 4.72, 24.99], [4.63, 6.15, 24.99], [2.33, 7.24, 25.75], [4.92, 3.62, 25.72], [4.63, 1.08, 26.46], [2.03, 2.52, 26.45], [1.31, 4.38, 26.9], [3.89, 6.47, 26.92], [3.88, 2.82, 27.21], [1.28, 0.77, 27.25], [0.57, 6.15, 27.71], [3.15, 4.7, 27.64], [2.86, 7.22, 28.47], [0.26, 3.57, 28.37], [3.14, 2.47, 29.12], [0.5, 1.07, 29.23], [1.28, 6.47, 29.59], [3.88, 4.34, 29.52], [3.85, 0.7, 30.02], [1.3, 2.84, 29.88], [2.05, 4.7, 30.16], [4.66, 6.09, 30.49], [4.9, 3.51, 31.0], [4.67, 3.11, 53.42], [4.67, 6.4, 53.42], [3.89, 1.13, 52.87], [1.79, 4.75, 52.89], [1.11, 6.44, 52.45], [1.11, 3.06, 52.45], [0.99, 1.13, 52.56], [3.85, 4.75, 52.22], [2.8, 2.57, 51.42], [2.81, 6.93, 51.42], [0.28, 3.3, 50.73], [0.28, 6.2, 50.73], [1.39, 1.13, 50.15], [3.27, 4.75, 49.92], [3.82, 6.55, 49.7], [3.82, 2.96, 49.7], [4.38, 1.13, 49.55], [1.15, 4.75, 49.24], [2.24, 2.55, 48.58], [2.24, 6.96, 48.58], [4.82, 3.31, 47.94], [4.82, 6.19, 47.95], [3.76, 1.13, 47.3], [1.83, 4.75, 47.08], [1.27, 6.56, 46.85], [1.27, 2.94, 46.85], [0.7, 1.13, 46.62], [3.95, 4.75, 46.4], [2.89, 2.57, 45.75], [2.89, 6.93, 45.76], [0.3, 3.31, 45.07], [0.3, 6.19, 45.07], [1.37, 1.13, 44.43], [3.29, 4.75, 44.2], [3.86, 6.56, 43.97], [3.85, 2.94, 43.97], [4.42, 1.13, 43.75], [1.17, 4.75, 43.52], [2.23, 2.57, 42.88], [2.23, 6.93, 42.88], [4.82, 3.31, 42.19], [4.82, 6.19, 42.19], [3.76, 1.13, 41.55], [1.83, 4.75, 41.32], [1.27, 6.56, 41.1], [1.27, 2.94, 41.1], [0.7, 1.13, 40.87], [3.95, 4.75, 40.65], [2.89, 2.57, 40.0], [2.89, 6.93, 40.0], [0.3, 3.31, 39.32], [0.3, 6.19, 39.32], [1.37, 1.13, 38.67], [3.29, 4.75, 38.45], [3.86, 6.56, 38.22], [3.85, 2.94, 38.22], [4.42, 1.13, 37.99], [1.17, 4.75, 37.77], [2.23, 2.57, 37.13], [2.23, 6.93, 37.13], [4.83, 3.33, 36.49], [4.82, 6.17, 36.47], [3.73, 1.13, 35.82], [1.8, 4.76, 35.54], [1.25, 6.57, 35.39], [1.25, 2.93, 35.4], [0.69, 1.12, 35.21], [3.95, 4.73, 34.94], [2.87, 2.55, 34.31], [2.85, 6.98, 34.24], [0.23, 3.27, 33.69], [0.25, 6.24, 33.61], [1.32, 1.13, 33.0], [3.34, 4.78, 32.77], [3.81, 6.58, 32.5], [3.85, 2.88, 32.49], [4.47, 1.08, 32.04], [1.2, 4.74, 32.21], [2.15, 2.63, 31.71], [2.21, 7.04, 31.38]], "relaxed_positions_A": [[0.3, 3.9, 7.06], [3.09, 2.56, 7.68], [0.53, 1.12, 7.72], [1.34, 6.56, 8.19], [3.89, 4.37, 8.08], [3.86, 0.84, 8.36], [1.27, 2.89, 8.35], [2.03, 4.76, 8.89], [4.58, 6.18, 8.79], [2.36, 0.09, 9.58], [4.89, 3.62, 9.6], [4.63, 1.1, 10.36], [2.03, 2.53, 10.34], [1.29, 4.39, 10.76], [3.89, 6.49, 10.75], [3.87, 2.85, 11.1], [1.29, 0.79, 11.1], [0.55, 6.15, 11.53], [3.14, 4.72, 11.53], [2.85, 7.24, 12.28], [0.25, 3.62, 12.28], [3.14, 2.53, 13.01], [0.55, 1.1, 13.01], [1.29, 6.47, 13.46], [3.88, 4.4, 13.46], [3.88, 0.77, 13.79], [1.3, 2.85, 13.79], [2.04, 4.72, 14.23], [4.63, 6.15, 14.23], [2.33, 0.0, 14.97], [4.92, 3.62, 14.97], [4.63, 1.1, 15.7], [2.04, 2.53, 15.7], [1.3, 4.4, 16.15], [3.88, 6.47, 16.15], [3.88, 2.85, 16.48], [1.29, 0.77, 16.48], [0.55, 6.15, 16.92], [3.14, 4.72, 16.92], [2.85, 0.0, 17.66], [0.26, 3.62, 17.66], [3.14, 2.53, 18.39], [0.55, 1.1, 18.39], [1.29, 6.47, 18.84], [3.88, 4.4, 18.84], [3.88, 0.77, 19.17], [1.3, 2.85, 19.17], [2.04, 4.72, 19.61], [4.63, 6.15, 19.61], [2.33, 0.0, 20.35], [4.92, 3.62, 20.35], [4.63, 1.1, 21.08], [2.04, 2.53, 21.08], [1.3, 4.4, 21.53], [3.88, 6.47, 21.53], [3.88, 2.85, 21.86], [1.29, 0.77, 21.86], [0.55, 6.15, 22.3], [3.14, 4.72, 22.3], [2.85, 0.0, 23.04], [0.26, 3.62, 23.04], [3.14, 2.53, 23.77], [0.55, 1.1, 23.77], [1.29, 6.47, 24.22], [3.88, 4.4, 24.22], [3.88, 0.77, 24.55], [1.3, 2.85, 24.55], [2.04, 4.72, 24.99], [4.63, 6.15, 24.99], [2.33, 7.24, 25.74], [4.92, 3.62, 25.71], [4.63, 1.08, 26.46], [2.03, 2.52, 26.45], [1.3, 4.39, 26.89], [3.89, 6.47, 26.91], [3.89, 2.82, 27.2], [1.28, 0.77, 27.25], [0.56, 6.15, 27.69], [3.15, 4.71, 27.63], [2.87, 7.21, 28.45], [0.26, 3.58, 28.36], [3.14, 2.47, 29.1], [0.49, 1.07, 29.22], [1.28, 6.47, 29.59], [3.88, 4.35, 29.5], [3.85, 0.69, 30.0], [1.29, 2.84, 29.87], [2.05, 4.69, 30.17], [4.66, 6.09, 30.44], [4.91, 3.52, 30.98], [4.66, 3.1, 53.49], [4.66, 6.39, 53.49], [3.88, 1.13, 52.94], [1.78, 4.75, 52.96], [1.1, 6.44, 52.52], [1.1, 3.06, 52.52], [0.98, 1.12, 52.63], [3.84, 4.75, 52.29], [2.79, 2.57, 51.48], [2.79, 6.92, 51.48], [0.26, 3.29, 50.8], [0.26, 6.2, 50.8], [1.38, 1.12, 50.22], [3.26, 4.75, 49.99], [3.8, 6.54, 49.77], [3.8, 2.95, 49.77], [4.37, 1.13, 49.62], [1.13, 4.75, 49.3], [2.22, 2.54, 48.65], [2.22, 6.95, 48.65], [4.81, 3.31, 48.01], [4.81, 6.18, 48.02], [3.74, 1.13, 47.37], [1.82, 4.75, 47.15], [1.25, 6.56, 46.92], [1.25, 2.94, 46.92], [0.68, 1.12, 46.69], [3.94, 4.75, 46.47], [2.88, 2.56, 45.82], [2.88, 6.93, 45.83], [0.29, 3.31, 45.14], [0.29, 6.19, 45.14], [1.35, 1.13, 44.5], [3.27, 4.75, 44.27], [3.84, 6.56, 44.04], [3.84, 2.94, 44.04], [4.41, 1.12, 43.82], [1.16, 4.75, 43.59], [2.22, 2.56, 42.95], [2.22, 6.93, 42.95], [4.81, 3.31, 42.26], [4.81, 6.18, 42.26], [3.74, 1.13, 41.62], [1.82, 4.75, 41.39], [1.25, 6.56, 41.17], [1.25, 2.94, 41.17], [0.68, 1.12, 40.94], [3.94, 4.75, 40.72], [2.88, 2.56, 40.07], [2.88, 6.93, 40.07], [0.29, 3.31, 39.38], [0.29, 6.19, 39.39], [1.35, 1.13, 38.74], [3.27, 4.75, 38.52], [3.84, 6.56, 38.29], [3.84, 2.94, 38.29], [4.41, 1.12, 38.06], [1.16, 4.75, 37.84], [2.22, 2.56, 37.2], [2.22, 6.93, 37.2], [4.81, 3.33, 36.54], [4.8, 6.16, 36.51], [3.73, 1.13, 35.88], [1.83, 4.76, 35.62], [1.24, 6.56, 35.43], [1.26, 2.93, 35.42], [0.67, 1.12, 35.23], [3.95, 4.72, 34.95], [2.89, 2.53, 34.33], [2.87, 6.99, 34.26], [0.25, 3.29, 33.71], [0.26, 6.23, 33.63], [1.3, 1.13, 33.02], [3.34, 4.77, 32.78], [3.79, 6.6, 32.52], [3.84, 2.88, 32.48], [4.49, 1.09, 32.0], [1.2, 4.75, 32.22], [2.13, 2.61, 31.69], [2.17, 7.01, 31.39]], "largest_force_eV_per_A": 0.035}, "notes_on_the_results": {"warnings": ["Alone, the slab of Rh₂O₃ has states deep in its gap, as a face that isn't fully reconstructed does. Its bare levels, the dipole and the work may therefore be far from a real surface's, and so may the line-up where the crystals hardly bond."]}, "run_times": ["structure search with the learned potential PET-MAD and D3 (170 atoms): 380 s on 16 vCPUs (AMD EPYC).", "r²SCAN+rVV10 potentials and edges of a bulk crystal in our DFT code, 2 runs (20 atoms): 10 to 20 s each on 16 vCPUs (AMD EPYC, Intel Xeon).", "HSE06 band edges of a bulk crystal in our DFT code (20 atoms): 6 s on 60 vCPUs (AMD EPYC).", "HSE06 band edges of a bulk crystal in our DFT code (20 atoms): 21 s on 16 vCPUs (AMD EPYC).", "r²SCAN+rVV10 relaxation of a slab in our DFT code, 3 runs (80 to 170 atoms): 137 to 1,948 s each on 16 vCPUs (Intel Xeon).", "r²SCAN+rVV10 single point of a slab in our DFT code (170 atoms): 494 s on 60 vCPUs (Intel Xeon).", "r²SCAN+rVV10 single point of a slab in our DFT code, 2 runs (80 to 90 atoms): 134 to 162 s each on 16 vCPUs (Intel Xeon)."]}